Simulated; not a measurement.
{"property": "how strain changes a point defect's energies", "host": "wurtzite GaN", "formula": "GaN", "defect": "Mg on a site of Ga paired with Si on a site of Ga", "symbol": "Mg_Ga–Si_Ga", "method": "Plane-wave PAW DFT, in a supercell of 156 sites with one k-point away from Γ, Gaussian smearing of 0.01 eV and no symmetry, at 0 K and without vibrations, dispersion or spin–orbit coupling. Each charge starts from its own lowest site, structure and spin, which a search of many sites, rebonded shapes and random moves had found in r²SCAN and HSE06, without strain and with an older build. HSE06 relaxed the atoms to 0.005 eV/Å without strain, and to 0.01 at each strain of the series. DD-r²SCAN and r²SCAN each moved the atoms again, without strain. Each method has its own lattice and elastic constants, and its cutoff's middle is 510 eV in HSE06, 570 eV in DD-r²SCAN and 570 eV in r²SCAN. DD-r²SCAN is a dielectric-dependent global hybrid on r²SCAN, whose 18.4% of exact exchange is the inverse of r²SCAN's optical permittivity. G₀W₀ gives only the slope of the host's gap, on r²SCAN's orbitals and lattice and among 6×6×2 k-points, and warned that its gap or screening isn't converged. Each relaxed cell was searched for lower electronic states. A strained one starts from the unstrained structure and magnetic order, so another form may come lower under strain. Dipoles come from the stress less the perfect supercell's, averaged over the defect's own symmetry.", "known_error": "Against measurements, and as a share of their mean size, HSE06 missed the volumes of 12 dopants in Si, Ge, GaAs and diamond by 20% on average, the pressure shifts of 16 levels in Si, Ge, GaAs and InP by 19%, and the traceless dipoles of 6 defects in Si and diamond by 26%, with every clear sign right. Most of those levels' shifts are largely the band's own. No other host was checked, and so no oxide or nitride.", "definitions": "Strain and stress are positive in tension. The conventional cell's a lies along x and its b in the plane of x and y, and tensors are listed as xx, yy, zz, yz, xz and xy. The elastic dipole is minus the formation energy's slope in the strain, with the atoms' chemical potentials fixed. The relaxation volume is that energy's slope in the pressure, where 1 Å³ is 6.24 meV/GPa. It's the crystal's change of volume at a fixed number of sites. An atom's listed neighbours are only its nearest, and may leave out bonds that are over about a tenth longer. Under biaxial strain the crystal is a film on the named plane with a free face, and under uniaxial stress a bar along the named direction with free sides, both by linear elasticity. Slopes are for the printed orientation under each equivalent plane or direction. The series takes at each sign the one that lowers the energy most, as if the defect could turn. The values hold only for the printed form and its copies under the host's symmetry. Any form on an unlike site or along an unlike bond (basal instead of along c, or the reverse) wasn't strained, though it can lie close in energy and have slopes of the other sign.", "notes": [], "host_crystal": {"space_group": "P6_3mc", "a_b_c_Å": {"HSE06": [3.185, 3.185, 5.178], "DD-r²SCAN": [3.171, 3.171, 5.157], "r²SCAN": [3.184, 3.184, 5.184]}, "volume_per_atom_Å3": {"HSE06": 11.37, "DD-r²SCAN": 11.23, "r²SCAN": 11.38}, "bulk_modulus_GPa": {"HSE06": 199, "DD-r²SCAN": 209, "r²SCAN": 196}, "elastic_constants_in_HSE06_GPa": {"C11": 368, "C12": 134, "C13": 96, "C33": 402, "C44": 101, "C66": 117}, "band_gap_eV": {"HSE06": 3.22, "DD-r²SCAN": 3.81, "r²SCAN": 2.37}, "gap_under_pressure_meV_per_GPa": {"HSE06": 38.6, "DD-r²SCAN": 37.6, "r²SCAN": 35.7, "G₀W₀": 46.2}}, "states": [{"charge": 0, "net_spin_μB": 0, "structure_in_HSE06": {"point_group_within_0.1_Å": "1", "in_words": "One Mg has 4 N at 2.02 to 2.10 Å, and lies on a site of Ga, which in the perfect crystal has 4 neighbours at a mean 1.95 Å. One Si has 4 N at 1.74 to 1.80 Å, and lies on a site of Ga, which in the perfect crystal has 4 neighbours at a mean 1.95 Å.", "nearest_atoms_Å": ["Mg 0.81 1.37 0.00", "Si -0.81 -1.37 0.00", "N -0.87 0.26 -0.60", "N 0.66 -2.22 -0.57", "N -2.26 -2.25 -0.57", "N -0.79 -1.38 1.80", "N 2.48 0.43 -0.65", "N 0.80 3.30 -0.65", "N 0.81 1.38 2.04"]}, "Bader_charges_and_volumes_in_HSE06": "Mg +1.69 e and 5.0 Å³; Si +3.12 e and 3.5 Å³; the perfect host's Ga +1.69 e and 9.1 Å³; the perfect host's N -1.69 e and 13.7 Å³", "elastic_dipole_eV": {"HSE06": [-3.3, -2.5, -4.7, 0.1, -0.1, 0.7], "DD-r²SCAN": [-3.2, -2.3, -4.6, 0.1, -0.1, 0.7], "r²SCAN": [-3.1, -2.2, -4.5, 0.1, -0.1, 0.7]}, "relaxation_volume_Å3": {"HSE06": -2.8, "DD-r²SCAN": -2.6, "r²SCAN": -2.7}, "slopes_of_the_formation_energy": {"meV_per_%_of_biaxial_strain": {"(0 0 1)": {"HSE06": 35, "DD-r²SCAN": 33, "r²SCAN": 32}}, "meV_per_%_of_strain_under_uniaxial_stress": {"[1 0 0], [0 1 0]": {"HSE06": 18, "DD-r²SCAN": 17, "r²SCAN": 16}, "[1 1 0]": {"HSE06": 1, "DD-r²SCAN": 0, "r²SCAN": 0}}}}], "agreement_of_the_methods": "Each of the defect's volumes and slopes has 3 methods. Of the 3 that aren't close to zero, they agree on every sign, and their range is a median 7% of the largest size.", "series_in_HSE06": {"hydrostatic_pressure": {"volume_change_%": [-1.5, 0.0, 1.5], "pressure_GPa": [3.09, 0.0, -2.88], "band_gap_eV": [3.341, 3.225, 3.11], "charge_0": {"change_in_formation_energy_meV": [-54, 0, 50], "mean_distance_from_Mg_to_its_4_nearest_N_Å": [2.036, 2.049, 2.062], "mean_distance_from_Si_to_its_4_nearest_N_Å": [1.77, 1.778, 1.785]}}, "biaxial_strain_on_(0 0 1)": {"strain_%": [-2.0, -1.0, 0.0, 1.0, 2.0], "stress_GPa": [-9.77, -4.71, 0.0, 4.37, 8.4], "volume_change_per_unit_strain": 1.52, "band_gap_eV": [3.321, 3.282, 3.225, 3.094, 2.944], "charge_0": {"change_in_formation_energy_meV": [-87, -40, 0, 31, 54], "mean_distance_from_Mg_to_its_4_nearest_N_Å": [2.02, 2.034, 2.049, 2.064, 2.079], "mean_distance_from_Si_to_its_4_nearest_N_Å": [1.763, 1.771, 1.778, 1.785, 1.792]}}, "uniaxial_stress_along_[1 0 0]_unless_another_is_named": {"strain_%": [-1.0, 0.0, 1.0], "stress_GPa": [-3.15, 0.0, 3.02], "volume_change_per_unit_strain": 0.52, "band_gap_eV": [3.206, 3.225, 3.166], "charge_0": {"direction": ["[1 0 0]", null, "[1 1 0]"], "change_in_formation_energy_meV": [-19, 0, 0], "mean_distance_from_Mg_to_its_4_nearest_N_Å": [2.044, 2.049, 2.055], "mean_distance_from_Si_to_its_4_nearest_N_Å": [1.775, 1.778, 1.78]}}}, "run_times": ["HSE06 relaxation and search for lower states of the perfect supercell, in the DFT code (156 atoms): 30 s on one H200.", "HSE06 relaxation and search for lower states, in the DFT code (156 atoms): 31 s on one H100.", "HSE06 relaxations and searches for lower states under strain of the perfect supercell, in the DFT code, 3 runs (156 atoms): 46 to 88 s each on one H200.", "HSE06 relaxations and searches for lower states under strain of the perfect supercell, in the DFT code (156 atoms): 52 s on one H100.", "HSE06 relaxations and searches for lower states under strain, in the DFT code (156 atoms): 191 s on one H100.", "DD-r²SCAN relaxation and search for lower states of the perfect supercell, in the DFT code (156 atoms): 40 s on one H200.", "DD-r²SCAN relaxation and search for lower states, in the DFT code (156 atoms): 42 s on one H100.", "r²SCAN relaxation and search for lower states of the perfect supercell, in the DFT code (156 atoms): 181 s on 8 vCPUs (AMD EPYC).", "r²SCAN relaxation and search for lower states, in the DFT code (156 atoms): 169 s on 8 vCPUs (AMD EPYC 9755)."]}